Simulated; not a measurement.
{"material": "Fm-3m SrO(100) on R3m GeTe(11-20)", "family": "junctions of semiconductors and insulators", "design": {"substrate": "GeTe", "film": "SrO", "fit": 1}, "method": "One abrupt interface between two stoichiometric slabs in vacuum, at 0 K, with the film strained to the substrate. Indices are on the axes of each space group's standard setting. Each crystal was relaxed beforehand in r²SCAN+rVV10 in VASP. The learned potential PET-MAD ranked its faces and endings, and with D3 chose the arrangement, and but for magnetic metals and some other magnets set the film's thinning and inner displacements and each slab's far face, which DFT holds as they are. r²SCAN+rVV10 in our DFT code (PAW, 480 eV, dipole correction) relaxed up to 6 Å on each side of the interface, and the same atoms of each slab alone, for up to three pairs of endings. The values are those of the pair with the highest work of separation less the cost of its two cuts, which is the potential's less what the bare slabs gain in DFT. Band edges are those of the unstrained bulk crystals in HSE06, plus any spin–orbit shift, lined up by the atoms' potentials in each slab's middle, and followed to the interface along any field there. The spin–orbit shifts of GeTe are HSE06's own, on that build. They're how far the whole zone's edges move, against the mean potential, when the coupling is turned on. The spin–orbit shifts of SrO are from r²SCAN in VASP.", "check_against_measurements": {"summary": "The valence offsets were compared with published measurements on 103 pairs, whatever face was measured, and the conduction offsets on 40, many of them derived from measured gaps. They were 0.91 and 0.93 eV off (root mean square). Half of the valence offsets were within 0.38 eV, but 19 missed by over 1 eV, and the worst by 3.9 eV. Sorted afterwards, those with a face that is said to be made neutral by a partly filled plane, or with a warning of a field, did no better than predicting no change, and those with a gap of over 6 eV were about 1.2 eV off. The work and the dipole are unchecked. About a fifth of the library was added after this comparison: most of its magnets, ordered alloys and semimetals, every crystal of over 24 atoms, and those with Pr, Nd or a noble gas.", "properties": {"valence offset": {"bar": "missed, with a mean error in a change of 0.92 eV, against a bar of 0.35 and 1.76 for predicting no change", "least_change_taken_as_resolved": "0.95 eV"}, "conduction offset": {"bar": "missed, with a mean error in a change of 0.70 eV, against a bar of 0.35 and 1.42 for predicting no change", "least_change_taken_as_resolved": "0.95 eV"}}}, "known_limit": "Our DFT code often warns that a k-mesh, which is shifted off Γ, lacks the crystal's symmetry. For 107 bulk crystals with that warning, the HSE06 gaps were within 0.1 eV of VASP's. Its effect on the slabs is untested.", "warnings": ["Nothing tests how far the two crystals would react in time, or whether this interface could be grown. Other faces, endings or oxygen contents can give very different values."], "caution": "Some of these results are doubtful; see the notes after them.", "substrate": {"formula": "GeTe", "space_group": "R3m", "lattice_lengths_A": [4.177, 4.177, 10.751], "face": "(11-20)", "cells_in_the_ending": 1, "outer_planes_before_relaxing": "GeTe, GeTe at 2.1 Å", "on_the_relaxed_bare_face": "each element's outermost atom lies at a depth of 0.0 Å for Te and 0.2 Å for Ge", "hse06_gap_eV": 0.6, "r2scan_rvv10_gap_without_spin_orbit_coupling_eV": 0.55, "spin_orbit_coupling_included": true, "bare_ionisation_energy_eV": 4.65, "bare_electron_affinity_eV": 4.05}, "film": {"formula": "SrO", "space_group": "Fm-3m", "lattice_lengths_A": [5.149, 5.149, 5.149], "face": "(100)", "cells_in_the_ending": 1, "outer_planes_before_relaxing": "SrO, SrO at 2.6 Å", "on_the_relaxed_bare_face": "each element's outermost atom lies at a depth of 0.0 Å for Sr and 0.1 Å for O", "note": "The lattice lengths are the unstrained crystal's, and the bare levels the strained film's.", "hse06_gap_eV": 4.77, "r2scan_rvv10_gap_without_spin_orbit_coupling_eV": 3.75, "spin_orbit_coupling_included": true, "bare_ionisation_energy_eV": 4.7, "bare_electron_affinity_eV": -0.07}, "fit": "6 cells of SrO(100) on 3 of GeTe(11-20), with [011] along [1-100], in 77.8 Å² and 150 atoms; the film is strained by −0.7% and −1.6% in the plane and +0.8% along its normal", "values": {"valence_offset_eV": -0.7, "conduction_offset_eV": 3.48, "work_of_separation_J_per_m2": 0.37, "shortest_distance_across_A": 3.47, "interface_dipole_eV": -0.64, "alignment": "straddling (type I), with the lower conduction edge in GeTe and the higher valence edge in GeTe"}, "standard_errors": {}, "definitions": {"valence_offset_eV": "The film's valence edge less the substrate's.", "conduction_offset_eV": "The film's conduction edge less the substrate's.", "work_of_separation_J_per_m2": "The energy to part the interface into two relaxed slabs, with the film still strained.", "shortest_distance_across_A": "The shortest distance between an atom of the substrate and one of the film.", "interface_dipole_eV": "How far joining raises the film's levels against the substrate's, from where a common vacuum level puts them."}, "search": ["the learned potential PET-MAD, with D3's dispersion, relaxed 32 placings, and has a work of separation of 0.53 J/m² for this one", "GeTe ends, before relaxing and in one cell of its face, in GeTe, GeTe at 2.1 Å", "SrO ends, before relaxing and in one cell of its face, in SrO, SrO at 2.6 Å"], "other_endings": [], "bonding": "shortest distance across 3.47 Å (O–Te, the film's atom first); contacts within 1.17 times their covalent radii and 0.7 Å of both atoms' shortest: Sr–Ge 2.6 per nm² at 3.53–3.63 Å, Sr–Te 3.9 per nm² at 3.53–3.69 Å", "structure": {"cell_A": [[-4.039, 6.002, 0.0], [-8.92, -6.002, 0.0], [0.0, 0.0, 53.76]], "symbols": "Ge Te Ge Te Ge Te Ge Te Ge Te Ge Te Ge Te Ge Te Ge Te Ge Te Ge Te Ge Te Ge Te Ge Te Ge Te Ge Te Ge Te Ge Te Ge Te Ge Te Ge Te Ge Te Ge Te Ge Te Ge Te Ge Te Ge Te Ge Te Ge Te Ge Te Ge Te Ge Te Ge Te Sr O Sr O Sr O Sr O Sr O Sr O Sr O Sr O Sr O Sr O Sr O Sr O Sr O Sr O Sr O Sr O Sr O Sr O Sr O Sr O Sr O Sr O Sr O Sr O Sr O Sr O Sr O Sr O Sr O Sr O Sr O Sr O Sr O Sr O Sr O Sr O Sr O Sr O Sr O Sr O Sr O Sr O", "substrate_atoms": 66, "positions_from_the_learned_potential_A": [[-0.3, 0.07, 7.25], [-4.53, 2.76, 6.98], [-6.56, 2.94, 8.86], [-2.52, -0.22, 9.05], [-0.09, 0.08, 11.33], [-4.5, 2.79, 11.25], [-6.36, 2.99, 13.31], [-2.47, -0.21, 13.31], [-4.06, 5.99, 15.4], [-4.49, 2.79, 15.4], [-6.36, 2.99, 17.49], [-2.47, -0.21, 17.49], [-4.06, 5.99, 19.57], [-4.49, 2.79, 19.57], [-6.36, 2.99, 21.66], [-2.47, -0.21, 21.66], [-0.1, 0.04, 23.63], [-4.52, 2.77, 23.76], [-6.48, 2.86, 26.0], [-2.48, -0.28, 25.92], [-0.29, -0.01, 27.72], [-4.57, 2.7, 27.97], [-8.94, 0.07, 7.25], [-9.13, -3.24, 6.98], [-2.24, 2.94, 8.86], [-11.16, -0.22, 9.05], [-8.73, 0.08, 11.33], [-9.1, -3.21, 11.25], [-2.04, 2.99, 13.31], [-11.11, -0.21, 13.31], [-8.66, -0.01, 15.4], [-9.09, -3.21, 15.4], [-2.04, 2.99, 17.49], [-11.11, -0.21, 17.49], [-8.66, -0.01, 19.57], [-9.09, -3.21, 19.57], [-2.04, 2.99, 21.66], [-11.11, -0.21, 21.66], [-8.75, 0.04, 23.63], [-9.13, -3.23, 23.77], [-2.19, 2.86, 26.03], [-11.14, -0.28, 25.95], [-8.88, 0.01, 27.73], [-9.16, -3.31, 27.96], [-4.62, 0.07, 7.25], [-8.85, 2.76, 6.98], [-6.84, -3.07, 8.86], [-6.84, -0.22, 9.05], [-4.41, 0.08, 11.33], [-4.78, -3.21, 11.25], [-6.64, -3.01, 13.31], [-6.79, -0.21, 13.31], [-4.34, -0.01, 15.4], [-8.81, 2.79, 15.4], [-6.64, -3.01, 17.49], [-6.79, -0.21, 17.49], [-4.34, -0.01, 19.57], [-4.77, -3.21, 19.57], [-6.64, -3.01, 21.66], [-6.79, -0.21, 21.66], [-4.44, 0.04, 23.62], [-4.81, -3.23, 23.77], [-6.8, -3.12, 26.02], [-6.81, -0.27, 25.89], [-4.58, -0.01, 27.7], [-8.86, 2.7, 27.92], [-9.89, 2.03, 46.78], [-5.37, -1.48, 46.7], [-5.37, -1.47, 44.21], [-9.89, 2.03, 44.21], [-9.89, 2.03, 41.62], [-5.37, -1.47, 41.62], [-5.37, -1.47, 39.02], [-9.89, 2.03, 39.02], [-9.89, 2.03, 36.43], [-5.37, -1.47, 36.43], [-5.37, -1.47, 33.82], [-9.88, 2.03, 33.86], [-9.89, 2.03, 31.22], [-5.37, -1.46, 31.38], [-6.91, 4.03, 46.78], [-2.4, 0.52, 46.7], [-2.4, 0.53, 44.21], [-6.91, 4.03, 44.21], [-6.91, 4.03, 41.62], [-2.4, 0.53, 41.62], [-2.4, 0.53, 39.02], [-6.91, 4.03, 39.02], [-6.91, 4.03, 36.43], [-2.4, 0.53, 36.43], [-2.4, 0.53, 33.81], [-6.92, 4.03, 33.86], [-6.92, 4.02, 31.16], [-2.4, 0.52, 31.34], [-12.86, 0.03, 46.78], [-8.35, -3.48, 46.7], [-8.34, -3.47, 44.21], [-12.86, 0.03, 44.21], [-12.86, 0.03, 41.62], [-8.34, -3.47, 41.62], [-8.34, -3.47, 39.02], [-12.86, 0.03, 39.02], [-12.86, 0.03, 36.43], [-8.34, -3.47, 36.43], [-8.35, -3.47, 33.83], [-12.86, 0.03, 33.86], [-12.86, 0.03, 31.24], [-8.34, -3.48, 31.4], [-7.87, -0.97, 46.78], [-7.39, 1.53, 46.7], [-7.39, 1.53, 44.21], [-7.87, -0.97, 44.21], [-7.87, -0.97, 41.62], [-7.39, 1.53, 41.62], [-7.39, 1.53, 39.02], [-7.87, -0.97, 39.02], [-7.87, -0.97, 36.43], [-7.39, 1.53, 36.43], [-7.39, 1.53, 33.82], [-7.87, -0.97, 33.86], [-7.87, -0.99, 31.21], [-7.39, 1.52, 31.36], [-4.89, 1.03, 46.78], [-4.42, 3.53, 46.7], [-4.42, 3.53, 44.21], [-4.9, 1.03, 44.21], [-4.89, 1.03, 41.62], [-4.42, 3.53, 41.62], [-4.42, 3.53, 39.02], [-4.89, 1.03, 39.02], [-4.89, 1.03, 36.43], [-4.42, 3.53, 36.43], [-4.42, 3.53, 33.83], [-4.89, 1.03, 33.86], [-4.9, 1.04, 31.24], [-4.41, 3.54, 31.4], [-10.84, -2.97, 46.78], [-10.36, -0.48, 46.7], [-10.36, -0.47, 44.21], [-10.84, -2.97, 44.21], [-10.84, -2.97, 41.62], [-10.36, -0.47, 41.62], [-10.36, -0.47, 39.02], [-10.84, -2.97, 39.02], [-10.84, -2.97, 36.43], [-10.36, -0.47, 36.43], [-10.36, -0.48, 33.81], [-10.84, -2.98, 33.86], [-10.84, -2.98, 31.17], [-10.36, -0.48, 31.34]], "relaxed_positions_A": [[-0.3, 0.07, 7.25], [-4.53, 2.76, 6.98], [-6.56, 2.94, 8.86], [-2.52, -0.22, 9.05], [-0.09, 0.08, 11.33], [-4.5, 2.79, 11.25], [-6.36, 2.99, 13.31], [-2.47, -0.21, 13.31], [-4.06, 5.99, 15.4], [-4.49, 2.79, 15.4], [-6.36, 2.99, 17.49], [-2.47, -0.21, 17.49], [-4.06, 5.99, 19.57], [-4.49, 2.79, 19.57], [-6.36, 2.99, 21.66], [-2.47, -0.21, 21.66], [-0.1, 0.06, 23.65], [-4.51, 2.77, 23.74], [-6.51, 2.89, 26.0], [-2.52, -0.24, 25.9], [-0.33, 0.06, 27.71], [-4.57, 2.73, 27.93], [-8.94, 0.07, 7.25], [-9.13, -3.24, 6.98], [-2.24, 2.94, 8.86], [-11.16, -0.22, 9.05], [-8.73, 0.08, 11.33], [-9.1, -3.21, 11.25], [-2.04, 2.99, 13.31], [-11.11, -0.21, 13.31], [-8.66, -0.01, 15.4], [-9.09, -3.21, 15.4], [-2.04, 2.99, 17.49], [-11.11, -0.21, 17.49], [-8.66, -0.01, 19.57], [-9.09, -3.21, 19.57], [-2.04, 2.99, 21.66], [-11.11, -0.21, 21.66], [-8.73, 0.06, 23.65], [-9.13, -3.23, 23.75], [-2.21, 2.9, 26.03], [-11.17, -0.24, 25.93], [-8.96, 0.09, 27.77], [-9.17, -3.28, 27.93], [-4.62, 0.07, 7.25], [-8.85, 2.76, 6.98], [-6.84, -3.07, 8.86], [-6.84, -0.22, 9.05], [-4.41, 0.08, 11.33], [-4.78, -3.21, 11.25], [-6.64, -3.01, 13.31], [-6.79, -0.21, 13.31], [-4.34, -0.01, 15.4], [-8.81, 2.79, 15.4], [-6.64, -3.01, 17.49], [-6.79, -0.21, 17.49], [-4.34, -0.01, 19.57], [-4.77, -3.21, 19.57], [-6.64, -3.01, 21.66], [-6.79, -0.21, 21.66], [-4.43, 0.06, 23.64], [-4.8, -3.23, 23.75], [-6.83, -3.08, 26.0], [-6.86, -0.23, 25.91], [-4.62, 0.06, 27.72], [-8.89, 2.75, 27.88], [-9.88, 2.03, 46.7], [-5.37, -1.48, 46.62], [-5.37, -1.47, 44.13], [-9.89, 2.03, 44.12], [-9.88, 2.03, 41.53], [-5.37, -1.47, 41.53], [-5.37, -1.47, 38.94], [-9.88, 2.03, 38.94], [-9.88, 2.03, 36.34], [-5.37, -1.47, 36.34], [-5.36, -1.47, 33.76], [-9.88, 2.03, 33.75], [-9.89, 2.04, 31.19], [-5.36, -1.45, 31.28], [-6.91, 4.03, 46.7], [-2.4, 0.52, 46.62], [-2.39, 0.53, 44.13], [-6.91, 4.03, 44.12], [-6.91, 4.03, 41.53], [-2.39, 0.53, 41.53], [-2.39, 0.53, 38.94], [-6.91, 4.03, 38.94], [-6.91, 4.03, 36.34], [-2.39, 0.53, 36.34], [-2.4, 0.53, 33.75], [-6.91, 4.03, 33.72], [-6.91, 4.02, 31.14], [-2.4, 0.52, 31.23], [-12.86, 0.03, 46.7], [-8.34, -3.48, 46.62], [-8.34, -3.47, 44.13], [-12.86, 0.03, 44.12], [-12.86, 0.03, 41.53], [-8.34, -3.47, 41.53], [-8.34, -3.47, 38.94], [-12.86, 0.03, 38.94], [-12.86, 0.03, 36.34], [-8.34, -3.47, 36.34], [-8.34, -3.47, 33.77], [-12.86, 0.03, 33.74], [-12.86, 0.04, 31.21], [-8.33, -3.47, 31.3], [-7.87, -0.97, 46.7], [-7.39, 1.52, 46.62], [-7.39, 1.53, 44.13], [-7.87, -0.97, 44.12], [-7.86, -0.97, 41.53], [-7.39, 1.53, 41.53], [-7.39, 1.53, 38.94], [-7.86, -0.97, 38.94], [-7.86, -0.97, 36.34], [-7.39, 1.53, 36.34], [-7.39, 1.53, 33.76], [-7.87, -0.97, 33.73], [-7.86, -0.98, 31.18], [-7.39, 1.52, 31.27], [-4.89, 1.03, 46.7], [-4.42, 3.53, 46.62], [-4.41, 3.53, 44.13], [-4.89, 1.03, 44.12], [-4.89, 1.03, 41.53], [-4.41, 3.53, 41.53], [-4.41, 3.53, 38.94], [-4.89, 1.03, 38.94], [-4.89, 1.03, 36.34], [-4.41, 3.53, 36.34], [-4.42, 3.53, 33.77], [-4.89, 1.03, 33.74], [-4.9, 1.04, 31.2], [-4.41, 3.55, 31.3], [-10.84, -2.97, 46.7], [-10.36, -0.48, 46.62], [-10.36, -0.47, 44.13], [-10.84, -2.97, 44.12], [-10.84, -2.97, 41.53], [-10.36, -0.47, 41.53], [-10.36, -0.47, 38.94], [-10.84, -2.97, 38.94], [-10.84, -2.97, 36.34], [-10.36, -0.47, 36.34], [-10.36, -0.47, 33.76], [-10.84, -2.97, 33.73], [-10.84, -2.97, 31.16], [-10.36, -0.46, 31.24]], "largest_force_eV_per_A": 0.028}, "notes_on_the_results": {"warnings": ["The comparison with measurements had no search of the whole zone, and took every spin–orbit shift from r²SCAN, so it doesn't test how the edges of GeTe are found here."]}, "run_times": ["structure search with the learned potential PET-MAD and D3 (150 atoms): 162 s on 16 vCPUs (AMD EPYC).", "r²SCAN+rVV10 potentials and edges of a bulk crystal in our DFT code, 2 runs (2 atoms): 6 to 11 s each on 16 vCPUs (AMD EPYC, Intel Xeon).", "HSE06 band edges of a bulk crystal in our DFT code, 2 runs (2 atoms): 6 to 11 s each on 16 vCPUs (AMD EPYC, Intel Xeon).", "r²SCAN+rVV10 relaxation of a slab in our DFT code, 3 runs (66 to 150 atoms): 65 to 497 s each on 16 vCPUs (AMD EPYC).", "r²SCAN+rVV10 single point of a slab in our DFT code, 3 runs (66 to 150 atoms): 20 to 375 s each on 16 vCPUs (AMD EPYC, Intel Xeon).", "HSE06 band edges of GeTe, at listed points and over the zone, in our DFT code (2 atoms): 11 s on 16 vCPUs (AMD EPYC).", "HSE06 band edges of GeTe over the zone, without and with spin–orbit coupling, each started from r²SCAN, in our DFT code (2 atoms): 110 s on 16 vCPUs (Intel Xeon).", "HSE06 band edges of SrO, at listed points and over the zone, in our DFT code (2 atoms): 7 s on 16 vCPUs (Intel Xeon)."]}